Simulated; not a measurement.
{"material": "Im-3m Nb(100) on Fm-3m Cs₂ZrCl₆(100)", "family": "metals on semiconductors and insulators", "design": {"substrate": "Cs2ZrCl6", "film": "Nb", "fit": 1}, "method": "One abrupt interface between two stoichiometric slabs in vacuum, at 0 K, with the film strained to the substrate. Indices are on the axes of each space group's standard setting. Each crystal was relaxed beforehand in r²SCAN+rVV10 in VASP. The learned potential PET-MAD ranked its faces and endings, and with D3 chose the arrangement, and but for magnetic metals and some other magnets set the film's thinning and inner displacements and each slab's far face, which DFT holds as they are. r²SCAN+rVV10 in our DFT code (PAW, 480 eV, dipole correction) relaxed up to 6 Å on each side of the interface, and the same atoms of each slab alone, for up to three pairs of endings. The values are those of the pair with the highest work of separation less the cost of its two cuts, which is the potential's less what the bare slabs gain in DFT. Band edges are those of the unstrained bulk crystals in HSE06, plus any spin–orbit shift from r²SCAN in VASP, lined up by the atoms' potentials in each slab's middle, and followed to the interface along any field there.", "check_against_measurements": {"summary": "The barriers were compared with published measurements on 249 pairs, whatever face was measured and with a pair's two barriers related by its measured gap, and were 0.45 eV off for electrons and 0.53 for holes (root mean square), with the largest misses on wide gaps. Their differences between two substrates under one metal beat predicting none, though for electrons only narrowly without the gaps of over 5 eV, but those between two metals on one substrate didn't: they were 0.44 eV off against 0.38, though 70% of those measured at 0.2 eV or more had the right sign. The works were compared with those of 62 pairs, mostly from liquid drops on ceramics or glass and then raised by 28% (the median by which the solid metals' calculated surface energies exceed their liquids' measured surface tensions), and were 0.76 J/m² too high on average, most of all on nitrides, SiC and diamond, and their differences were worse than predicting none (1.04 against 0.54 J/m²). The dipole is unchecked. Where two metals' barriers were calculated to differ by 0.65 eV or more, the measured difference was typically a third of that, so a ranking of metals is the calculation's, and may not hold in real contacts. The 25 electron barriers that were calculated at 0.6 eV or less, with 1.5 eV or more for holes, were 0.5 eV too low on average. About a fifth of the library was added after this comparison: most of its magnets, ordered alloys and semimetals, every crystal of over 24 atoms, and those with Pr, Nd or a noble gas. Eleven electron barriers with those metals, seven of them Cr's, were then 0.77 eV off, or 0.43 without Cr on BN, which was 2.2 eV too low. Three more were stopped unfinished.", "properties": {"electron barrier": {"bar": "missed, with an error in a change of substrate of 0.63 eV, against a bar of 0.40 and 1.31 for predicting no change", "least_change_taken_as_resolved": "0.65 eV"}, "hole barrier": {"bar": "missed, with an error in a change of substrate of 0.80 eV, against a bar of 0.40 and 1.71 for predicting no change", "least_change_taken_as_resolved": "0.8 eV"}}, "failed": {"a barrier's change between two metals on one substrate": "an error of 0.44 eV, against a bar of 0.40 and 0.38 for predicting no change", "work of separation": "an error in a change of 1.04 J/m², against a bar of 0.45 and 0.54 for predicting no change"}}, "known_limit": "Against measurements of liquid metals on crystals with a gap, this method's works of separation did worse than predicting no change. They are those of ideal, clean faces, and can be many times the measured ones, above all on diamond, SiC and nitrides. Our DFT code often warns that a k-mesh, which is shifted off Γ, lacks the crystal's symmetry. For 107 bulk crystals with that warning, the HSE06 gaps were within 0.1 eV of VASP's. Its effect on the slabs is untested.", "warnings": ["Nothing tests how far the two crystals would react in time, or whether this interface could be grown. Other faces, endings or oxygen contents can give very different values."], "caution": "Some of these results are doubtful; see the notes after them.", "substrate": {"formula": "Cs2ZrCl6", "space_group": "Fm-3m", "lattice_lengths_A": [10.317, 10.317, 10.317], "face": "(100)", "cells_in_the_ending": 1, "outer_planes_before_relaxing": "CsCl, ZrCl₄ at 2.6 Å (the cut goes through a plane of Cs₂Cl₂, and leaves it partly filled, with CsCl)", "on_the_relaxed_bare_face": "each element's outermost atom lies at a depth of 0.0 Å for Cl, 0.2 Å for Cs and 2.5 Å for Zr", "hse06_gap_eV": 4.92, "r2scan_rvv10_gap_without_spin_orbit_coupling_eV": 4.04, "spin_orbit_coupling_included": true, "bare_ionisation_energy_eV": 6.62, "bare_electron_affinity_eV": 1.69}, "film": {"formula": "Nb", "space_group": "Im-3m", "lattice_lengths_A": [3.294, 3.294, 3.294], "face": "(100)", "cells_in_the_ending": 1, "outer_planes_before_relaxing": "Nb, Nb at 1.6 Å", "note": "The lattice lengths are the unstrained crystal's, and the bare levels the strained film's.", "bare_work_function_eV": 3.68}, "fit": "5 cells of Nb(100) on 1 of Cs₂ZrCl₆(100), with [012] along [011], in 53.2 Å² and 71 atoms; the film is strained by −1.0% and −1.0% in the plane and +1.3% along its normal", "values": {"electron_barrier_eV": 0.5, "hole_barrier_eV": 4.42, "work_of_separation_J_per_m2": 0.29, "shortest_distance_across_A": 2.73, "interface_dipole_eV": 1.49}, "standard_errors": {}, "definitions": {"electron_barrier_eV": "The substrate's conduction edge less the Fermi level.", "hole_barrier_eV": "The Fermi level less the substrate's valence edge.", "work_of_separation_J_per_m2": "The energy to part the interface into two relaxed slabs, with the film still strained.", "shortest_distance_across_A": "The shortest distance between an atom of the substrate and one of the film.", "interface_dipole_eV": "How far joining raises the film's levels against the substrate's, from where a common vacuum level puts them."}, "search": ["the learned potential PET-MAD, with D3's dispersion, relaxed 32 placings, and has a work of separation of 0.38 J/m² for this one", "Cs₂ZrCl₆ ends, before relaxing and in one cell of its face, in CsCl, ZrCl₄ at 2.6 Å (the cut goes through a plane of Cs₂Cl₂, and leaves it partly filled, with CsCl)"], "other_endings": [], "bonding": "shortest distance across 2.73 Å (Nb–Cl, the film's atom first); contacts within 1.17 times their covalent radii and 0.7 Å of both atoms' shortest: Nb–Cl 3.8 per nm² at 2.73–2.77 Å, Nb–Cs 1.9 per nm² at 3.16 Å", "structure": {"cell_A": [[7.295, 0.0, 0.0], [0.0, 7.295, 0.0], [0.0, 0.0, 46.08]], "symbols": "Cs Cl Zr Cl Cl Cl Cl Cl Cs Cs Cl Zr Cl Cl Cl Cl Cl Cs Cs Cl Zr Cl Cl Cl Cl Cl Cs Cs Cl Zr Cl Cl Cl Cl Cl Cs Nb Nb Nb Nb Nb Nb Nb Nb Nb Nb Nb Nb Nb Nb Nb Nb Nb Nb Nb Nb Nb Nb Nb Nb Nb Nb Nb Nb Nb Nb Nb Nb Nb Nb Nb", "substrate_atoms": 36, "positions_from_the_learned_potential_A": [[3.63, 7.29, 6.9], [3.64, 3.64, 6.66], [3.65, 3.65, 9.15], [1.9, 5.39, 9.17], [5.39, 1.89, 9.17], [1.91, 1.89, 9.18], [5.39, 5.4, 9.17], [3.65, 3.65, 11.63], [0.01, 3.65, 11.75], [3.65, 7.29, 11.81], [7.29, 7.29, 11.91], [0.0, 0.0, 14.39], [5.55, 1.75, 14.39], [1.75, 5.55, 14.39], [5.55, 5.55, 14.39], [1.75, 1.75, 14.39], [0.0, 0.0, 16.86], [3.65, 0.0, 16.97], [7.3, 3.65, 16.97], [3.65, 3.65, 17.07], [3.65, 3.65, 19.55], [1.9, 5.4, 19.55], [5.4, 1.9, 19.55], [1.9, 1.9, 19.55], [5.4, 5.4, 19.55], [3.64, 3.65, 22.04], [7.29, 3.65, 21.99], [3.64, 7.3, 22.03], [0.04, 7.26, 22.21], [0.01, 0.01, 24.61], [5.54, 1.73, 24.62], [1.68, 5.54, 24.81], [5.47, 5.68, 24.79], [1.74, 1.72, 24.8], [0.08, 0.08, 27.43], [7.02, 3.62, 26.75], [4.59, 2.35, 39.42], [6.78, 1.62, 37.93], [0.21, 3.81, 36.26], [6.78, 1.63, 34.58], [0.19, 3.81, 32.91], [6.76, 1.61, 31.18], [0.37, 3.83, 29.86], [6.05, 6.73, 39.42], [0.94, 6.0, 37.93], [1.67, 0.9, 36.26], [0.94, 6.0, 34.58], [1.64, 0.87, 32.92], [0.93, 6.03, 31.23], [1.59, 0.83, 29.57], [1.67, 0.89, 39.42], [3.86, 0.16, 37.93], [4.59, 2.36, 36.26], [3.86, 0.17, 34.58], [4.58, 2.35, 32.9], [3.83, 0.15, 31.27], [4.36, 2.22, 29.75], [3.13, 5.27, 39.42], [5.32, 4.54, 37.93], [6.05, 6.73, 36.26], [5.32, 4.54, 34.58], [6.05, 6.73, 32.91], [5.32, 4.53, 31.18], [6.0, 6.8, 29.61], [0.21, 3.81, 39.42], [2.4, 3.08, 37.93], [3.13, 5.27, 36.26], [2.4, 3.08, 34.58], [3.16, 5.28, 32.93], [2.41, 3.08, 31.3], [3.2, 5.32, 29.74]], "relaxed_positions_A": [[3.63, 7.29, 6.9], [3.64, 3.64, 6.66], [3.65, 3.65, 9.15], [1.9, 5.39, 9.17], [5.39, 1.89, 9.17], [1.91, 1.89, 9.18], [5.39, 5.4, 9.17], [3.65, 3.65, 11.63], [0.01, 3.65, 11.75], [3.65, 7.29, 11.81], [7.29, 7.29, 11.91], [0.0, 0.0, 14.39], [5.55, 1.75, 14.39], [1.75, 5.55, 14.39], [5.55, 5.55, 14.39], [1.75, 1.75, 14.39], [0.0, 0.0, 16.86], [3.65, 0.0, 16.97], [7.3, 3.65, 16.97], [3.65, 3.65, 17.07], [3.65, 3.65, 19.55], [1.9, 5.4, 19.55], [5.4, 1.9, 19.55], [1.9, 1.9, 19.55], [5.4, 5.4, 19.55], [3.64, 3.65, 22.02], [7.29, 3.66, 22.1], [3.63, 7.3, 22.14], [0.02, 7.3, 22.23], [-0.01, 0.03, 24.67], [5.49, 1.74, 24.62], [1.7, 5.55, 24.74], [5.47, 5.65, 24.71], [1.73, 1.76, 24.74], [0.04, 0.1, 27.34], [7.03, 3.64, 26.75], [4.62, 2.42, 39.42], [6.81, 1.69, 37.93], [0.25, 3.88, 36.26], [6.81, 1.69, 34.58], [0.2, 3.83, 32.88], [6.74, 1.62, 31.22], [0.49, 3.85, 29.82], [6.08, 6.8, 39.42], [0.97, 6.07, 37.93], [1.71, 0.97, 36.26], [0.97, 6.07, 34.58], [1.67, 0.89, 32.9], [0.97, 6.02, 31.24], [1.47, 0.9, 29.58], [1.7, 0.96, 39.42], [3.89, 0.23, 37.93], [4.62, 2.42, 36.26], [3.89, 0.24, 34.58], [4.62, 2.36, 32.88], [3.81, 0.1, 31.23], [4.3, 2.13, 29.73], [3.16, 5.34, 39.42], [5.35, 4.61, 37.93], [6.08, 6.8, 36.26], [5.35, 4.61, 34.58], [6.06, 6.74, 32.87], [5.34, 4.51, 31.18], [6.08, 6.75, 29.68], [0.24, 3.88, 39.42], [2.43, 3.15, 37.93], [3.16, 5.34, 36.26], [2.43, 3.15, 34.58], [3.16, 5.31, 32.9], [2.41, 3.04, 31.37], [3.24, 5.04, 29.7]], "largest_force_eV_per_A": 0.05}, "notes_on_the_results": {"warnings": ["Cs₂ZrCl₆'s bare levels, and so the dipole, are those of its partly filled plane, and may be far from a real surface's. So may the line-up, where the crystals hardly bond."]}, "run_times": ["structure search with the learned potential PET-MAD and D3 (71 atoms): 121 s on 16 vCPUs (AMD EPYC).", "r²SCAN+rVV10 potentials and edges of a bulk crystal in our DFT code (9 atoms): 8 s on 16 vCPUs (AMD EPYC).", "HSE06 band edges of a bulk crystal in our DFT code (9 atoms): 10 s on 16 vCPUs (AMD EPYC).", "r²SCAN+rVV10 relaxation of a slab in our DFT code, 3 runs (35 to 71 atoms): 18 to 344 s each on 16 vCPUs (AMD EPYC, Intel Xeon).", "r²SCAN+rVV10 single point of a slab in our DFT code, 3 runs (35 to 71 atoms): 22 to 245 s each on 16 vCPUs (AMD EPYC, Intel Xeon)."]}